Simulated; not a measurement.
{"material": "P-4m2 Ga₂AsP(112) [zincblende (110)] on P-4m2 CdZnTe₂(100) [zincblende (110)]", "family": "junctions of semiconductors and insulators", "design": {"substrate": "CdZnTe2", "film": "Ga2AsP", "fit": 1}, "method": "One abrupt interface between two stoichiometric slabs in vacuum, at 0 K, with the film strained to the substrate. Indices are on the axes of each space group's standard setting. Each crystal was relaxed beforehand in r²SCAN+rVV10 in VASP. The learned potential PET-MAD ranked its faces and endings, and with D3 chose the arrangement, and but for magnetic metals and some other magnets set the film's thinning and inner displacements and each slab's far face, which DFT holds as they are. r²SCAN+rVV10 in our DFT code (PAW, 480 eV, dipole correction) relaxed up to 6 Å on each side of the interface, and the same atoms of each slab alone, for up to three pairs of endings. The values are those of the pair with the highest work of separation less the cost of its two cuts, which is the potential's less what the bare slabs gain in DFT. Band edges are those of the unstrained bulk crystals in HSE06, plus any spin–orbit shift from r²SCAN in VASP, lined up by the atoms' potentials in each slab's middle, and followed to the interface along any field there.", "check_against_measurements": {"summary": "The valence offsets were compared with published measurements on 103 pairs, whatever face was measured, and the conduction offsets on 40, many of them derived from measured gaps. They were 0.91 and 0.93 eV off (root mean square). Half of the valence offsets were within 0.38 eV, but 19 missed by over 1 eV, and the worst by 3.9 eV. Sorted afterwards, those with a face that is said to be made neutral by a partly filled plane, or with a warning of a field, did no better than predicting no change, and those with a gap of over 6 eV were about 1.2 eV off. The work and the dipole are unchecked. About a fifth of the library was added after this comparison: most of its magnets, ordered alloys and semimetals, every crystal of over 24 atoms, and those with Pr, Nd or a noble gas.", "properties": {"valence offset": {"bar": "missed, with a mean error in a change of 0.92 eV, against a bar of 0.35 and 1.76 for predicting no change", "least_change_taken_as_resolved": "0.95 eV"}, "conduction offset": {"bar": "missed, with a mean error in a change of 0.70 eV, against a bar of 0.35 and 1.42 for predicting no change", "least_change_taken_as_resolved": "0.95 eV"}}}, "warnings": ["CdZnTe₂ is a small ordered cell, which stands for a crystal whose mixed atoms are usually disordered. Its gap and band edges may differ from a random one's by a few tenths of an eV.", "Ga₂AsP is a small ordered cell, which stands for a crystal whose mixed atoms are usually disordered. Its gap and band edges may differ from a random one's by a few tenths of an eV.", "Nothing tests whether the two crystals would react, or whether this interface could be grown. Other faces, endings or oxygen contents can give very different values."], "caution": "Some of these results are doubtful; see the notes after them.", "substrate": {"formula": "CdZnTe2", "space_group": "P-4m2", "lattice_lengths_A": [4.431, 4.431, 6.381], "face": "(100)", "cells_in_the_ending": 1, "outer_planes_before_relaxing": "CdTe, ZnTe at 2.2 Å", "hse06_gap_eV": 1.53, "r2scan_rvv10_gap_without_spin_orbit_coupling_eV": 1.36, "spin_orbit_coupling_included": true, "bare_ionisation_energy_eV": 5.32, "bare_electron_affinity_eV": 3.79}, "film": {"formula": "Ga2AsP", "space_group": "P-4m2", "lattice_lengths_A": [3.912, 3.912, 5.561], "face": "(112)", "cells_in_the_ending": 1, "outer_planes_before_relaxing": "Ga₂AsP, Ga₂AsP at 2.0 Å", "note": "The lattice lengths are the unstrained crystal's, and the bare levels the strained film's.", "hse06_gap_eV": 1.76, "r2scan_rvv10_gap_without_spin_orbit_coupling_eV": 1.45, "spin_orbit_coupling_included": true, "bare_ionisation_energy_eV": 5.36, "bare_electron_affinity_eV": 3.6}, "fit": "2 cells of Ga₂AsP(112) on 3 of CdZnTe₂(100), with [11-1] along [011], in 84.8 Å² and 156 atoms; the film is strained by −0.3% and −2.0% in the plane and +0.8% along its normal", "values": {"valence_offset_eV": 0.11, "conduction_offset_eV": 0.34, "work_of_separation_J_per_m2": 0.44, "shortest_distance_across_A": 2.5, "interface_dipole_eV": 0.15, "alignment": "between types I and II, as the two valence edges are nearly level"}, "standard_errors": {"work_of_separation_J_per_m2": 0.01, "valence_offset_eV": 0.01, "conduction_offset_eV": 0.01, "interface_dipole_eV": 0.04, "shortest_distance_across_A": 0.07}, "definitions": {"valence_offset_eV": "The film's valence edge less the substrate's.", "conduction_offset_eV": "The film's conduction edge less the substrate's.", "work_of_separation_J_per_m2": "The energy to part the interface into two relaxed slabs, with the film still strained.", "shortest_distance_across_A": "The shortest distance between an atom of the substrate and one of the film.", "interface_dipole_eV": "How far joining raises the film's levels against the substrate's, from where a common vacuum level puts them.", "standard_errors": "Rough allowances for tied endings, a field in a slab, charge in r²SCAN's bands or a semimetal's gap on the k-mesh. They aren't statistical, and leave out the method's own error."}, "search": ["the learned potential PET-MAD, with D3's dispersion, relaxed 32 placings of 2 pairs of endings, and has a work of separation of 0.43 J/m² for this one", "CdZnTe₂ ends, before relaxing and in one cell of its face, in CdTe, ZnTe at 2.2 Å", "Ga₂AsP ends, before relaxing and in one cell of its face, in Ga₂AsP, Ga₂AsP at 2.0 Å", "CdZnTe₂'s indices are on its ordered cell's axes, and its (100) is the (110) face of its parent zincblende", "Ga₂AsP's indices are on its ordered cell's axes, and its (112) is the (110) face of its parent zincblende"], "other_endings": ["in the same DFT with CdZnTe₂ ending in ZnTe, CdTe at 2.2 Å, which ranks 0.02 J/m² behind: valence offset +0.14 eV, conduction offset +0.37 eV, dipole +0.07 eV and work of separation 0.43 J/m² (its joined cell's furthest atom, of Zn, moved 1.08 Å)", "another pair of endings ties with the first, in this ranking or in the potential's alone, so its values could have come first"], "bonding": "shortest distance across 2.50 Å (P–Cd, the film's atom first); contacts within 1.17 times their covalent radii and 0.7 Å of both atoms' shortest: P–Cd 2.4 per nm² at 2.50–2.66 Å, Ga–Cd 1.2 per nm² at 2.53 Å, As–Te 1.2 per nm² at 2.62 Å, Ga–Te 2.4 per nm² at 2.71–2.75 Å, As–Cd 1.2 per nm² at 2.93 Å", "structure": {"cell_A": [[4.431, 6.381, 0.0], [-8.861, 6.381, 0.0], [0.0, 0.0, 57.6]], "symbols": "Zn Te Cd Te Zn Te Cd Te Zn Te Cd Te Zn Te Cd Te Zn Te Cd Te Zn Te Cd Te Zn Te Cd Te Zn Te Cd Te Zn Te Cd Te Zn Te Cd Te Zn Te Cd Te Zn Te Cd Te Zn Te Cd Te Zn Te Cd Te Zn Te Cd Te Ga As P Ga Ga As P Ga Ga As P Ga Ga As P Ga Ga As P Ga Ga As P Ga Ga As P Ga Ga As P Ga Ga As P Ga Ga As P Ga Ga As P Ga Ga As P Ga Ga As P Ga Ga As P Ga Ga As P Ga Ga As P Ga Ga As P Ga Ga As P Ga Ga As P Ga Ga As P Ga Ga As P Ga Ga As P Ga Ga As P Ga Ga As P Ga", "substrate_atoms": 60, "positions_from_the_learned_potential_A": [[-2.22, 9.16, 7.37], [-4.43, 8.03, 6.59], [-4.43, 6.47, 8.93], [-2.22, 11.1, 9.1], [-2.22, 9.57, 11.25], [-4.43, 8.11, 11.25], [-4.43, 6.38, 13.47], [-2.22, 11.03, 13.47], [-2.22, 9.57, 15.68], [-4.43, 8.11, 15.68], [-4.43, 6.38, 17.9], [-2.22, 11.03, 17.9], [-2.22, 9.57, 20.12], [-4.43, 8.11, 20.12], [-4.36, 6.43, 22.39], [-2.18, 11.14, 22.25], [-2.1, 9.66, 24.4], [-4.42, 8.34, 24.5], [-4.64, 7.34, 27.07], [-6.07, 4.78, 26.57], [-6.65, 9.16, 7.37], [-0.0, 1.64, 6.59], [0.0, 0.09, 8.93], [2.21, 4.72, 9.1], [2.22, 3.19, 11.25], [0.0, 1.73, 11.25], [0.0, 0.0, 13.47], [2.22, 4.65, 13.47], [2.22, 3.19, 15.68], [0.0, 1.73, 15.68], [0.0, 0.0, 17.9], [2.22, 4.65, 17.9], [2.22, 3.19, 20.12], [0.0, 1.73, 20.12], [-0.02, 0.03, 22.35], [2.2, 4.65, 22.28], [2.05, 3.13, 24.42], [0.03, 1.48, 24.76], [-4.29, 11.94, 26.68], [1.84, 4.83, 26.46], [-2.22, 2.78, 7.37], [-0.0, 8.03, 6.59], [0.0, 6.47, 8.93], [-2.22, 4.72, 9.1], [-2.22, 3.19, 11.25], [-0.0, 8.11, 11.25], [0.0, 6.38, 13.47], [-2.22, 4.65, 13.47], [-2.22, 3.19, 15.68], [-0.0, 8.11, 15.68], [0.0, 6.38, 17.9], [-2.22, 4.65, 17.9], [-2.22, 3.19, 20.12], [-0.0, 8.11, 20.12], [-0.02, 6.32, 22.25], [-2.2, 4.6, 22.4], [-2.1, 3.0, 24.57], [0.02, 8.13, 24.39], [-0.16, 6.79, 26.79], [-2.24, 4.88, 26.45], [0.94, 6.98, 50.32], [0.73, 4.68, 51.01], [-1.48, 1.57, 50.89], [-1.37, 3.81, 50.29], [-0.51, 0.86, 48.84], [-0.54, 8.01, 48.74], [-2.74, 4.83, 48.71], [1.62, 4.0, 48.81], [-1.62, 4.03, 46.78], [-1.62, 1.61, 46.78], [0.59, 4.81, 46.79], [0.54, 7.18, 46.73], [1.68, 4.05, 44.83], [-2.75, 4.82, 44.8], [-0.54, 8.01, 44.8], [-0.57, 0.8, 44.76], [0.56, 7.23, 42.86], [0.57, 4.81, 42.82], [-1.65, 1.62, 42.82], [-1.68, 3.98, 42.78], [-0.55, 0.84, 40.88], [-0.54, 7.99, 40.84], [-2.77, 4.8, 40.85], [1.64, 3.97, 40.81], [-1.66, 4.02, 38.91], [-1.66, 1.61, 38.87], [0.55, 4.79, 38.87], [0.52, 7.16, 38.83], [1.65, 4.02, 36.93], [-2.77, 4.79, 36.89], [-0.56, 7.98, 36.9], [-0.59, 0.77, 36.86], [0.54, 7.2, 34.95], [0.55, 4.78, 34.91], [-1.68, 1.59, 34.92], [-1.7, 3.95, 34.88], [-0.59, 0.83, 33.0], [-0.55, 7.97, 32.94], [-2.74, 4.76, 32.91], [1.6, 3.95, 32.88], [-1.64, 4.0, 30.92], [-1.74, 1.6, 30.99], [0.56, 4.76, 30.87], [0.42, 7.11, 30.87], [1.85, 3.94, 29.05], [-2.91, 4.82, 28.99], [-0.74, 7.86, 28.97], [-0.22, 0.56, 29.51], [-3.5, 10.17, 50.32], [-3.7, 7.87, 51.01], [-5.91, 4.76, 50.89], [-5.8, 7.0, 50.29], [-4.95, 4.05, 48.84], [-4.97, 11.2, 48.74], [-7.17, 8.02, 48.71], [-2.81, 7.19, 48.81], [-6.05, 7.22, 46.78], [-6.05, 4.8, 46.78], [-3.84, 8.0, 46.79], [-3.89, 10.37, 46.73], [-2.75, 7.24, 44.83], [-7.18, 8.01, 44.8], [-4.97, 11.2, 44.8], [-5.0, 3.99, 44.76], [-3.87, 10.42, 42.86], [-3.86, 8.0, 42.82], [-6.08, 4.81, 42.82], [-6.11, 7.17, 42.78], [-4.98, 4.03, 40.88], [-4.97, 11.18, 40.84], [-7.2, 7.99, 40.85], [-2.79, 7.16, 40.81], [-6.09, 7.21, 38.91], [-6.09, 4.8, 38.87], [-3.88, 7.98, 38.87], [-3.91, 10.35, 38.83], [-2.78, 7.21, 36.93], [-7.2, 7.98, 36.89], [-4.99, 11.17, 36.9], [-5.02, 3.96, 36.86], [-3.89, 10.39, 34.95], [-3.88, 7.97, 34.91], [-6.11, 4.78, 34.92], [-6.13, 7.14, 34.88], [-4.96, 4.01, 32.97], [-5.01, 11.18, 32.99], [-7.24, 7.96, 32.93], [-2.79, 7.11, 32.95], [-6.13, 7.25, 30.97], [-6.03, 4.8, 30.95], [-3.91, 7.96, 31.1], [-3.81, 10.29, 31.1], [-3.03, 7.32, 29.04], [-7.04, 7.92, 28.77], [-4.81, 11.06, 29.16], [-5.12, 3.8, 28.91]], "relaxed_positions_A": [[-2.22, 9.16, 7.37], [-4.43, 8.03, 6.59], [-4.43, 6.47, 8.93], [-2.22, 11.1, 9.1], [-2.22, 9.57, 11.25], [-4.43, 8.11, 11.25], [-4.43, 6.38, 13.47], [-2.22, 11.03, 13.47], [-2.22, 9.57, 15.68], [-4.43, 8.11, 15.68], [-4.43, 6.38, 17.9], [-2.22, 11.03, 17.9], [-2.22, 9.57, 20.12], [-4.43, 8.11, 20.12], [-4.36, 6.43, 22.41], [-2.19, 11.14, 22.24], [-2.1, 9.67, 24.41], [-4.43, 8.35, 24.49], [-4.7, 7.42, 27.1], [-6.06, 4.8, 26.55], [-6.65, 9.16, 7.37], [-0.0, 1.64, 6.59], [0.0, 0.09, 8.93], [2.21, 4.72, 9.1], [2.22, 3.19, 11.25], [0.0, 1.73, 11.25], [0.0, 0.0, 13.47], [2.22, 4.65, 13.47], [2.22, 3.19, 15.68], [0.0, 1.73, 15.68], [0.0, 0.0, 17.9], [2.22, 4.65, 17.9], [2.22, 3.19, 20.12], [0.0, 1.73, 20.12], [-0.03, 0.04, 22.36], [2.2, 4.66, 22.27], [2.04, 3.13, 24.41], [0.04, 1.46, 24.77], [-4.29, 11.87, 26.66], [1.84, 4.83, 26.46], [-2.22, 2.78, 7.37], [-0.0, 8.03, 6.59], [0.0, 6.47, 8.93], [-2.22, 4.72, 9.1], [-2.22, 3.19, 11.25], [0.0, 8.11, 11.25], [0.0, 6.38, 13.47], [-2.22, 4.65, 13.47], [-2.22, 3.19, 15.68], [0.0, 8.11, 15.68], [0.0, 6.38, 17.9], [-2.22, 4.65, 17.9], [-2.22, 3.19, 20.12], [0.0, 8.11, 20.12], [-0.03, 6.32, 22.26], [-2.21, 4.59, 22.4], [-2.1, 2.98, 24.58], [0.02, 8.13, 24.39], [-0.16, 6.79, 26.8], [-2.21, 4.86, 26.46], [0.94, 6.98, 50.33], [0.74, 4.68, 51.03], [-1.48, 1.57, 50.9], [-1.37, 3.81, 50.3], [-0.51, 0.86, 48.85], [-0.54, 8.01, 48.75], [-2.74, 4.83, 48.72], [1.62, 4.0, 48.82], [-1.62, 4.03, 46.79], [-1.62, 1.61, 46.79], [0.59, 4.81, 46.81], [0.54, 7.18, 46.74], [1.68, 4.05, 44.85], [-2.75, 4.82, 44.81], [-0.54, 8.01, 44.81], [-0.57, 0.8, 44.77], [0.56, 7.23, 42.87], [0.57, 4.81, 42.83], [-1.65, 1.62, 42.84], [-1.68, 3.98, 42.8], [-0.55, 0.84, 40.89], [-0.54, 7.99, 40.85], [-2.77, 4.8, 40.86], [1.64, 3.97, 40.82], [-1.66, 4.02, 38.92], [-1.65, 1.6, 38.88], [0.55, 4.79, 38.88], [0.53, 7.16, 38.84], [1.65, 4.02, 36.94], [-2.77, 4.79, 36.9], [-0.56, 7.98, 36.91], [-0.59, 0.77, 36.87], [0.54, 7.2, 34.97], [0.55, 4.78, 34.93], [-1.67, 1.59, 34.93], [-1.7, 3.95, 34.89], [-0.59, 0.82, 33.01], [-0.55, 7.97, 32.94], [-2.74, 4.76, 32.92], [1.6, 3.95, 32.89], [-1.65, 4.01, 30.92], [-1.74, 1.61, 30.99], [0.55, 4.77, 30.88], [0.42, 7.12, 30.88], [1.84, 3.96, 29.06], [-2.92, 4.84, 28.98], [-0.73, 7.88, 28.97], [-0.21, 0.56, 29.52], [-3.49, 10.17, 50.33], [-3.7, 7.87, 51.03], [-5.91, 4.76, 50.9], [-5.8, 7.0, 50.3], [-4.94, 4.05, 48.85], [-4.97, 11.2, 48.75], [-7.17, 8.02, 48.72], [-2.81, 7.19, 48.82], [-6.05, 7.22, 46.79], [-6.05, 4.8, 46.79], [-3.84, 8.0, 46.81], [-3.89, 10.37, 46.74], [-2.75, 7.24, 44.85], [-7.18, 8.01, 44.81], [-4.97, 11.2, 44.81], [-5.0, 3.99, 44.77], [-3.87, 10.42, 42.87], [-3.86, 8.0, 42.83], [-6.08, 4.81, 42.84], [-6.11, 7.17, 42.8], [-4.98, 4.03, 40.89], [-4.97, 11.18, 40.85], [-7.2, 7.99, 40.86], [-2.79, 7.16, 40.82], [-6.09, 7.21, 38.92], [-6.09, 4.8, 38.88], [-3.88, 7.98, 38.88], [-3.91, 10.35, 38.84], [-2.78, 7.21, 36.94], [-7.2, 7.98, 36.9], [-4.99, 11.17, 36.91], [-5.02, 3.96, 36.87], [-3.89, 10.39, 34.97], [-3.88, 7.97, 34.93], [-6.1, 4.78, 34.93], [-6.13, 7.14, 34.89], [-4.96, 4.01, 32.98], [-5.01, 11.17, 32.99], [-7.23, 7.96, 32.94], [-2.79, 7.11, 32.95], [-6.13, 7.24, 30.97], [-6.03, 4.8, 30.96], [-3.91, 7.96, 31.09], [-3.81, 10.29, 31.09], [-3.03, 7.34, 29.0], [-7.04, 7.94, 28.77], [-4.81, 11.07, 29.14], [-5.12, 3.82, 28.9]], "largest_force_eV_per_A": 0.022}, "notes_on_the_results": {"known_limit": "Under CdZnTe₂(100), the ordered cell's planes have unlike shares of its two mixed elements, where a random alloy's are alike. So the bare levels and the values there belong to that ordering and ending, and needn't be the alloy's."}, "run_times": ["structure search with the learned potential PET-MAD and D3 (156 atoms): 298 s on 16 vCPUs (AMD EPYC).", "r²SCAN+rVV10 potentials and edges of a bulk crystal in our DFT code, 2 runs (4 atoms): 5 to 7 s each on 16 vCPUs (AMD EPYC, Intel Xeon).", "HSE06 band edges of a bulk crystal in our DFT code, 2 runs (4 atoms): 6 to 8 s each on 16 vCPUs (AMD EPYC).", "r²SCAN+rVV10 relaxation of a slab in our DFT code, 5 runs (60 to 156 atoms): 32 to 296 s each on 16 vCPUs (AMD EPYC, Intel Xeon).", "r²SCAN+rVV10 single point of a slab in our DFT code, 5 runs (60 to 156 atoms): 40 to 366 s each on 16 vCPUs (AMD EPYC, Intel Xeon)."]}